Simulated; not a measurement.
{"material": "P6₃/mmc SrCuAs(0001) on C2/m In₂Si₂O₇(010)", "family": "junctions of semiconductors and insulators", "design": {"substrate": "In2Si2O7", "film": "SrCuAs", "fit": 1}, "method": "One abrupt interface between two stoichiometric slabs in vacuum, at 0 K, with the film strained to the substrate. Indices are on the axes of each space group's standard setting. Each crystal was relaxed beforehand in r²SCAN+rVV10 in VASP. The learned potential PET-MAD ranked its faces and endings, and with D3 chose the arrangement, and but for magnetic metals and some other magnets set the film's thinning and inner displacements and each slab's far face, which DFT holds as they are. r²SCAN+rVV10 in our DFT code (PAW, 480 eV, dipole correction) relaxed up to 6 Å on each side of the interface, and the same atoms of each slab alone, for up to three pairs of endings. The values are those of the pair with the highest work of separation less the cost of its two cuts, which is the potential's less what the bare slabs gain in DFT. Band edges are those of the unstrained bulk crystals in HSE06, plus any spin–orbit shift from r²SCAN in VASP, lined up by the atoms' potentials in each slab's middle, and followed to the interface along any field there.", "check_against_measurements": {"summary": "The valence offsets were compared with published measurements on 103 pairs, whatever face was measured, and the conduction offsets on 40, many of them derived from measured gaps. They were 0.91 and 0.93 eV off (root mean square). Half of the valence offsets were within 0.38 eV, but 19 missed by over 1 eV, and the worst by 3.9 eV. Sorted afterwards, those with a face that is said to be made neutral by a partly filled plane, or with a warning of a field, did no better than predicting no change, and those with a gap of over 6 eV were about 1.2 eV off. The work and the dipole are unchecked. About a fifth of the library was added after this comparison: most of its magnets, ordered alloys and semimetals, every crystal of over 24 atoms, and those with Pr, Nd or a noble gas.", "properties": {"valence offset": {"bar": "missed, with a mean error in a change of 0.92 eV, against a bar of 0.35 and 1.76 for predicting no change", "least_change_taken_as_resolved": "0.95 eV"}, "conduction offset": {"bar": "missed, with a mean error in a change of 0.70 eV, against a bar of 0.35 and 1.42 for predicting no change", "least_change_taken_as_resolved": "0.95 eV"}}}, "warnings": ["Nothing tests how far the two crystals would react in time, or whether this interface could be grown. Other faces, endings or oxygen contents can give very different values."], "caution": "Some of these results are doubtful; see the notes after them.", "substrate": {"formula": "In2Si2O7", "space_group": "C2/m", "lattice_lengths_A": [6.643, 8.621, 4.704], "face": "(010)", "cells_in_the_ending": 1, "outer_planes_before_relaxing": "In, O₂ at 0.3 Å, Si₂O₃ at 1.7 Å", "on_the_relaxed_bare_face": "each element's outermost atom lies at a depth of 0.0 Å for O, 0.1 Å for In and 1.4 Å for Si", "hse06_gap_eV": 4.78, "r2scan_rvv10_gap_without_spin_orbit_coupling_eV": 3.6, "spin_orbit_coupling_included": true, "bare_ionisation_energy_eV": 7.86, "bare_electron_affinity_eV": 3.09}, "film": {"formula": "SrCuAs", "space_group": "P6_3/mmc", "lattice_lengths_A": [4.242, 4.242, 8.512], "face": "(0001)", "cells_in_the_ending": 2, "outer_planes_before_relaxing": "Sr, Cu₂As₂ at 2.1 Å", "on_the_relaxed_bare_face": "each element's outermost atom lies at a depth of 0.0 Å for Sr, 1.7 Å for Cu and 1.7 Å for As", "note": "The lattice lengths are the unstrained crystal's, and the bare levels the strained film's.", "hse06_gap_eV": 0.52, "r2scan_rvv10_gap_without_spin_orbit_coupling_eV": 0.11, "spin_orbit_coupling_included": true, "bare_ionisation_energy_eV": 2.4, "bare_electron_affinity_eV": 1.87}, "fit": "6 cells of SrCuAs(0001) on 3 of In₂Si₂O₇(010), with [01-10] along [101], in 91.4 Å² and 273 atoms; the film is strained by +2.6% and −4.7% in the plane and +1.3% along its normal", "values": {"valence_offset_eV": 2.63, "conduction_offset_eV": -1.63, "work_of_separation_J_per_m2": 2.39, "shortest_distance_across_A": 2.27, "interface_dipole_eV": -2.84, "alignment": "straddling (type I), with the lower conduction edge in SrCuAs and the higher valence edge in SrCuAs"}, "standard_errors": {}, "definitions": {"valence_offset_eV": "The film's valence edge less the substrate's.", "conduction_offset_eV": "The film's conduction edge less the substrate's.", "work_of_separation_J_per_m2": "The energy to part the interface into two relaxed slabs, with the film still strained.", "shortest_distance_across_A": "The shortest distance between an atom of the substrate and one of the film.", "interface_dipole_eV": "How far joining raises the film's levels against the substrate's, from where a common vacuum level puts them."}, "search": ["the learned potential PET-MAD, with D3's dispersion, relaxed 32 placings, and has a work of separation of 2.33 J/m² for this one", "In₂Si₂O₇ ends, before relaxing and in one cell of its face, in In, O₂ at 0.3 Å, Si₂O₃ at 1.7 Å", "SrCuAs(0001) is made neutral by a partly filled outer plane, and ends, before relaxing and in 2 cells of its face, in Sr, Cu₂As₂ at 2.1 Å"], "other_endings": [], "bonding": "shortest distance across 2.27 Å (Sr–O, the film's atom first); contacts within 1.17 times their covalent radii and 0.7 Å of both atoms' shortest: Sr–O 15.3 per nm² at 2.27–2.95 Å, Cu–In 5.5 per nm² at 2.63–3.19 Å, As–In 2.2 per nm² at 2.68–2.94 Å, Sr–Si 1.1 per nm² at 2.89 Å", "structure": {"cell_A": [[3.236, 6.479, 0.0], [-10.877, 6.479, 0.0], [0.0, 0.0, 60.48]], "symbols": "In O O Si Si O O O O O In In O O Si Si O O O O O In In O O Si Si O O O O O In In O O Si Si O O O O O In In O O Si Si O O O O O In In O O Si Si O O O O O In In O O Si Si O O O O O In In O O Si Si O O O O O In In O O Si Si O O O O O In In O O Si Si O O O O O In In O O Si Si O O O O O In In O O Si Si O O O O O In In O O Si Si O O O O O In In O O Si Si O O O O O In In O O Si Si O O O O O In Sr Cu As Cu As Sr Sr Cu As Cu As Sr Sr Cu As Cu As Sr Sr Cu As Cu As Sr Sr Cu As Cu As Sr Sr Cu As Cu As Sr Sr Cu As Cu As Sr Sr Cu As Cu As Sr Sr Cu As Cu As Sr Sr Cu As Cu As Sr Sr Cu As Cu As Sr Sr Cu As Cu As Sr Sr Cu As Cu As Sr Sr Cu As Cu As Sr Sr Cu As Cu As Sr Sr Cu As Cu As Sr Sr Cu As Cu As Sr Sr Cu As Cu As Sr", "substrate_atoms": 165, "positions_from_the_learned_potential_A": [[-6.91, 9.72, 7.08], [-5.46, 8.28, 6.97], [-6.89, 4.68, 6.96], [-7.73, 5.08, 8.32], [-4.62, 7.88, 8.32], [-3.82, 6.48, 8.07], [-5.73, 10.52, 8.59], [-3.38, 8.92, 8.59], [-6.81, 5.06, 9.67], [-5.54, 7.9, 9.67], [-6.91, 9.72, 10.17], [-1.47, 6.48, 11.08], [-6.24, 11.24, 11.44], [-2.87, 8.19, 11.44], [-3.81, 8.29, 12.77], [-5.3, 11.15, 12.77], [-4.55, 9.72, 12.77], [-5.0, 7.19, 12.77], [-7.34, 5.77, 12.77], [-2.89, 8.19, 14.11], [-6.22, 11.24, 14.11], [-1.47, 6.48, 14.43], [-6.91, 9.72, 15.42], [-5.49, 8.0, 15.73], [-6.86, 4.96, 15.73], [-7.78, 5.05, 17.08], [-4.57, 7.91, 17.08], [-3.82, 6.48, 17.08], [-5.74, 10.43, 17.08], [-3.37, 9.01, 17.08], [-6.86, 4.96, 18.42], [-5.49, 8.0, 18.42], [-6.91, 9.72, 18.74], [-1.47, 6.48, 19.73], [-6.22, 11.24, 20.04], [-2.89, 8.19, 20.04], [-3.81, 8.29, 21.39], [-5.3, 11.15, 21.39], [-4.55, 9.72, 21.39], [-5.0, 7.19, 21.39], [-7.34, 5.77, 21.39], [-2.88, 8.22, 22.74], [-6.23, 11.18, 22.71], [-1.45, 6.52, 23.02], [-5.43, 3.26, 24.08], [-5.47, 7.96, 24.4], [-6.88, 4.93, 24.34], [-8.04, 5.05, 25.48], [-4.5, 8.06, 25.7], [-9.04, 6.24, 25.05], [-5.66, 10.18, 25.69], [-3.25, 9.14, 25.89], [-7.38, 5.57, 26.9], [-5.01, 7.76, 27.19], [-5.96, 4.22, 27.44], [-0.74, 3.24, 7.08], [0.71, 1.8, 6.97], [-8.36, 11.16, 6.96], [1.68, 5.08, 8.32], [-9.32, 7.88, 8.32], [-8.52, 6.48, 8.07], [0.44, 4.04, 8.59], [-8.09, 8.92, 8.59], [-8.28, 11.54, 9.67], [0.63, 1.42, 9.67], [-0.74, 3.24, 10.17], [-6.17, 6.48, 11.08], [-0.07, 4.77, 11.44], [-7.58, 8.19, 11.44], [-8.51, 8.29, 12.77], [0.87, 4.67, 12.77], [1.62, 3.24, 12.77], [-9.71, 7.19, 12.77], [2.07, 5.77, 12.77], [-7.59, 8.19, 14.11], [-0.05, 4.76, 14.11], [-6.17, 6.48, 14.43], [-0.73, 3.24, 15.42], [0.68, 1.52, 15.73], [-8.33, 11.43, 15.73], [1.63, 5.05, 17.08], [-9.27, 7.91, 17.08], [-8.52, 6.48, 17.08], [0.43, 3.95, 17.08], [-8.08, 9.01, 17.08], [-8.33, 11.43, 18.42], [0.68, 1.52, 18.42], [-0.73, 3.24, 18.74], [-6.17, 6.48, 19.73], [-0.05, 4.76, 20.04], [-7.59, 8.19, 20.04], [-8.51, 8.29, 21.39], [0.87, 4.67, 21.39], [1.62, 3.24, 21.39], [-9.71, 7.19, 21.39], [2.07, 5.77, 21.39], [-7.59, 8.16, 22.73], [-0.05, 4.79, 22.72], [-6.17, 6.47, 23.04], [-6.93, 9.63, 24.1], [0.47, 1.62, 24.31], [-8.2, 11.32, 24.34], [1.67, 5.07, 25.57], [-9.42, 7.75, 25.52], [1.17, 6.58, 25.3], [0.41, 4.09, 25.56], [-8.12, 8.68, 25.64], [2.26, 4.94, 27.11], [-10.06, 7.71, 27.05], [-7.56, 12.67, 28.38], [-5.44, 3.24, 7.08], [-0.76, 8.28, 6.97], [-2.18, 4.68, 6.96], [-3.03, 5.08, 8.32], [0.09, 7.88, 8.32], [0.88, 6.48, 8.07], [-4.26, 4.04, 8.59], [-1.92, 2.44, 8.59], [-2.1, 5.06, 9.67], [-0.84, 7.9, 9.67], [-2.2, 9.72, 10.17], [-0.0, 0.0, 11.08], [-4.77, 4.77, 11.44], [-1.4, 1.71, 11.44], [-2.34, 1.81, 12.77], [-3.83, 4.67, 12.77], [-3.09, 3.24, 12.77], [-0.3, 7.19, 12.77], [-2.64, 5.77, 12.77], [-1.42, 1.72, 14.11], [-4.75, 4.76, 14.11], [0.0, 0.0, 14.43], [-2.2, 9.72, 15.42], [-0.78, 8.0, 15.73], [-2.15, 4.96, 15.73], [-3.08, 5.05, 17.08], [0.14, 7.91, 17.08], [0.88, 6.48, 17.08], [-4.27, 3.95, 17.08], [-1.9, 2.53, 17.08], [-2.15, 4.96, 18.42], [-0.78, 8.0, 18.42], [-2.2, 9.72, 18.74], [0.0, 0.0, 19.73], [-4.75, 4.76, 20.04], [-1.42, 1.72, 20.04], [-2.34, 1.81, 21.39], [-3.83, 4.67, 21.39], [-3.09, 3.24, 21.39], [-0.3, 7.19, 21.39], [-2.64, 5.77, 21.39], [-1.47, 1.71, 22.74], [-4.75, 4.76, 22.74], [-7.62, 12.91, 23.04], [-0.8, 3.27, 24.03], [-0.79, 8.04, 24.41], [-2.17, 4.92, 24.25], [-3.06, 5.18, 25.56], [0.28, 7.87, 25.63], [-3.47, 6.74, 25.43], [-4.37, 4.23, 25.74], [-1.96, 2.65, 25.87], [-2.29, 5.02, 27.02], [-0.46, 7.77, 27.09], [-3.29, 3.24, 27.77], [-7.54, 12.29, 53.52], [-2.31, 3.73, 51.79], [-1.08, 1.57, 51.81], [1.01, 5.82, 51.65], [-8.6, 10.2, 51.65], [-7.48, 12.36, 49.57], [-0.06, 3.71, 49.58], [-1.14, 1.57, 47.44], [-2.39, 3.71, 47.44], [-8.59, 10.21, 47.44], [1.04, 5.87, 47.44], [-7.49, 12.35, 45.28], [-0.05, 3.72, 45.28], [-2.38, 3.71, 43.13], [-1.13, 1.57, 43.13], [1.05, 5.87, 43.13], [-8.58, 10.2, 43.13], [-7.49, 12.36, 40.97], [-0.05, 3.72, 40.97], [-1.14, 1.57, 38.82], [-2.39, 3.71, 38.82], [-8.59, 10.21, 38.82], [1.04, 5.87, 38.82], [-7.49, 12.35, 36.66], [-0.05, 3.72, 36.66], [-2.38, 3.71, 34.51], [-1.13, 1.57, 34.51], [1.05, 5.87, 34.51], [-8.58, 10.2, 34.51], [-7.47, 12.35, 32.32], [-0.03, 3.71, 32.33], [-1.18, 1.54, 30.16], [-2.4, 3.68, 30.26], [-8.58, 10.26, 30.17], [1.01, 5.87, 30.26], [0.0, 3.64, 27.76], [-0.29, 7.97, 53.52], [-5.93, 5.89, 51.79], [-4.71, 3.73, 51.81], [-2.61, 7.98, 51.65], [-1.35, 5.88, 51.65], [-0.23, 8.04, 49.57], [-3.68, 5.87, 49.58], [-4.77, 3.73, 47.44], [-6.01, 5.87, 47.44], [-1.34, 5.89, 47.44], [-2.58, 8.03, 47.44], [-0.24, 8.04, 45.28], [-3.67, 5.88, 45.28], [-6.0, 5.87, 43.13], [-4.76, 3.72, 43.13], [-2.57, 8.03, 43.13], [-1.33, 5.88, 43.13], [-0.24, 8.04, 40.97], [-3.67, 5.88, 40.97], [-4.77, 3.73, 38.82], [-6.01, 5.87, 38.82], [-1.34, 5.89, 38.82], [-2.58, 8.03, 38.82], [-0.24, 8.04, 36.66], [-3.67, 5.88, 36.66], [-6.0, 5.87, 34.51], [-4.76, 3.72, 34.51], [-2.57, 8.03, 34.51], [-1.33, 5.88, 34.51], [-0.21, 8.04, 32.38], [-3.74, 5.83, 32.31], [-4.96, 3.75, 29.8], [-6.08, 5.94, 30.29], [-1.37, 5.91, 30.31], [-2.6, 8.07, 30.66], [-2.67, 7.25, 27.81], [-3.92, 10.13, 53.52], [-9.56, 8.05, 51.79], [-8.33, 5.89, 51.81], [-6.24, 10.14, 51.65], [-4.98, 8.04, 51.65], [-3.85, 10.2, 49.57], [-7.31, 8.03, 49.58], [-8.4, 5.89, 47.44], [-9.64, 8.03, 47.44], [-4.97, 8.05, 47.44], [-6.21, 10.19, 47.44], [-3.87, 10.19, 45.28], [-7.3, 8.04, 45.28], [-9.63, 8.03, 43.13], [-8.38, 5.88, 43.13], [-6.2, 10.19, 43.13], [-4.95, 8.04, 43.13], [-3.87, 10.2, 40.97], [-7.3, 8.04, 40.97], [-8.4, 5.89, 38.82], [-9.64, 8.03, 38.82], [-4.97, 8.05, 38.82], [-6.21, 10.19, 38.82], [-3.87, 10.19, 36.66], [-7.3, 8.04, 36.66], [-9.63, 8.03, 34.51], [-8.38, 5.88, 34.51], [-6.2, 10.19, 34.51], [-4.95, 8.04, 34.51], [-3.88, 10.25, 32.31], [-7.27, 8.05, 32.3], [-8.47, 5.91, 30.05], [-9.65, 8.08, 30.28], [-4.96, 8.09, 30.17], [-6.22, 10.23, 30.18], [-7.22, 8.06, 27.76]], "relaxed_positions_A": [[-6.91, 9.72, 7.08], [-5.46, 8.28, 6.97], [-6.89, 4.68, 6.96], [-7.73, 5.08, 8.32], [-4.62, 7.88, 8.32], [-3.82, 6.48, 8.07], [-5.73, 10.52, 8.59], [-3.38, 8.92, 8.59], [-6.81, 5.06, 9.67], [-5.54, 7.9, 9.67], [-6.91, 9.72, 10.17], [-1.47, 6.48, 11.08], [-6.24, 11.24, 11.44], [-2.87, 8.19, 11.44], [-3.81, 8.29, 12.77], [-5.3, 11.15, 12.77], [-4.55, 9.72, 12.77], [-5.0, 7.19, 12.77], [-7.34, 5.77, 12.77], [-2.89, 8.19, 14.11], [-6.22, 11.24, 14.11], [-1.47, 6.48, 14.43], [-6.91, 9.72, 15.42], [-5.49, 8.0, 15.73], [-6.86, 4.96, 15.73], [-7.78, 5.05, 17.08], [-4.57, 7.91, 17.08], [-3.82, 6.48, 17.08], [-5.74, 10.43, 17.08], [-3.37, 9.01, 17.08], [-6.86, 4.96, 18.42], [-5.49, 8.0, 18.42], [-6.91, 9.72, 18.74], [-1.47, 6.48, 19.73], [-6.22, 11.24, 20.04], [-2.89, 8.19, 20.04], [-3.81, 8.29, 21.39], [-5.3, 11.15, 21.39], [-4.55, 9.72, 21.39], [-5.0, 7.19, 21.39], [-7.34, 5.77, 21.39], [-2.88, 8.22, 22.74], [-6.23, 11.18, 22.71], [-1.45, 6.52, 23.03], [-5.44, 3.25, 24.07], [-5.47, 7.95, 24.4], [-6.88, 4.93, 24.34], [-8.05, 5.06, 25.48], [-4.47, 8.02, 25.68], [-9.02, 6.27, 25.02], [-5.7, 10.23, 25.71], [-3.27, 9.14, 25.88], [-7.38, 5.59, 26.89], [-5.0, 7.71, 27.18], [-5.95, 4.25, 27.41], [-0.74, 3.24, 7.08], [0.71, 1.8, 6.97], [-8.36, 11.16, 6.96], [1.68, 5.08, 8.32], [-9.32, 7.88, 8.32], [-8.52, 6.48, 8.07], [0.44, 4.04, 8.59], [-8.09, 8.92, 8.59], [-8.28, 11.54, 9.67], [0.63, 1.42, 9.67], [-0.74, 3.24, 10.17], [-6.17, 6.48, 11.08], [-0.07, 4.77, 11.44], [-7.58, 8.19, 11.44], [-8.51, 8.29, 12.77], [0.87, 4.67, 12.77], [1.62, 3.24, 12.77], [-9.71, 7.19, 12.77], [2.07, 5.77, 12.77], [-7.59, 8.19, 14.11], [-0.05, 4.76, 14.11], [-6.17, 6.48, 14.43], [-0.73, 3.24, 15.42], [0.68, 1.52, 15.73], [-8.33, 11.43, 15.73], [1.63, 5.05, 17.08], [-9.27, 7.91, 17.08], [-8.52, 6.48, 17.08], [0.43, 3.95, 17.08], [-8.08, 9.01, 17.08], [-8.33, 11.43, 18.42], [0.68, 1.52, 18.42], [-0.73, 3.24, 18.74], [-6.17, 6.48, 19.73], [-0.05, 4.76, 20.04], [-7.59, 8.19, 20.04], [-8.51, 8.29, 21.39], [0.87, 4.67, 21.39], [1.62, 3.24, 21.39], [-9.71, 7.19, 21.39], [2.07, 5.77, 21.39], [-7.59, 8.17, 22.73], [-0.05, 4.79, 22.72], [-6.18, 6.47, 23.04], [-6.92, 9.64, 24.1], [0.48, 1.63, 24.3], [-8.2, 11.33, 24.34], [1.68, 5.08, 25.58], [-9.41, 7.77, 25.51], [1.17, 6.59, 25.31], [0.42, 4.09, 25.56], [-8.11, 8.7, 25.63], [2.26, 4.94, 27.12], [-10.04, 7.7, 27.04], [-7.48, 12.62, 28.37], [-5.44, 3.24, 7.08], [-0.76, 8.28, 6.97], [-2.18, 4.68, 6.96], [-3.03, 5.08, 8.32], [0.09, 7.88, 8.32], [0.88, 6.48, 8.07], [-4.26, 4.04, 8.59], [-1.92, 2.44, 8.59], [-2.1, 5.06, 9.67], [-0.84, 7.9, 9.67], [-2.2, 9.72, 10.17], [-0.0, 0.0, 11.08], [-4.77, 4.77, 11.44], [-1.4, 1.71, 11.44], [-2.34, 1.81, 12.77], [-3.83, 4.67, 12.77], [-3.09, 3.24, 12.77], [-0.3, 7.19, 12.77], [-2.64, 5.77, 12.77], [-1.42, 1.72, 14.11], [-4.75, 4.76, 14.11], [0.0, 0.0, 14.43], [-2.2, 9.72, 15.42], [-0.78, 8.0, 15.73], [-2.15, 4.96, 15.73], [-3.08, 5.05, 17.08], [0.14, 7.91, 17.08], [0.88, 6.48, 17.08], [-4.27, 3.95, 17.08], [-1.9, 2.53, 17.08], [-2.15, 4.96, 18.42], [-0.78, 8.0, 18.42], [-2.2, 9.72, 18.74], [0.0, 0.0, 19.73], [-4.75, 4.76, 20.04], [-1.42, 1.72, 20.04], [-2.34, 1.81, 21.39], [-3.83, 4.67, 21.39], [-3.09, 3.24, 21.39], [-0.3, 7.19, 21.39], [-2.64, 5.77, 21.39], [-1.47, 1.71, 22.74], [-4.75, 4.76, 22.74], [-7.62, 12.92, 23.04], [-0.8, 3.27, 24.03], [-0.79, 8.05, 24.41], [-2.16, 4.91, 24.24], [-3.05, 5.16, 25.56], [0.29, 7.89, 25.63], [-3.44, 6.72, 25.41], [-4.39, 4.25, 25.72], [-1.95, 2.67, 25.84], [-2.31, 5.0, 27.03], [-0.45, 7.79, 27.09], [-3.32, 3.25, 27.83], [-7.55, 12.3, 53.58], [-2.31, 3.73, 51.86], [-1.09, 1.57, 51.87], [1.01, 5.82, 51.71], [-8.61, 10.21, 51.72], [-7.48, 12.36, 49.63], [-0.06, 3.71, 49.65], [-1.15, 1.57, 47.5], [-2.39, 3.71, 47.5], [-8.6, 10.21, 47.5], [1.04, 5.87, 47.5], [-7.5, 12.36, 45.35], [-0.05, 3.72, 45.35], [-2.38, 3.71, 43.19], [-1.14, 1.57, 43.19], [1.05, 5.87, 43.19], [-8.58, 10.21, 43.19], [-7.5, 12.36, 41.04], [-0.05, 3.72, 41.04], [-1.15, 1.57, 38.88], [-2.39, 3.71, 38.88], [-8.6, 10.21, 38.88], [1.04, 5.87, 38.88], [-7.5, 12.36, 36.73], [-0.05, 3.72, 36.73], [-2.38, 3.71, 34.57], [-1.14, 1.57, 34.57], [1.05, 5.87, 34.57], [-8.58, 10.21, 34.57], [-7.47, 12.35, 32.39], [-0.03, 3.72, 32.4], [-1.2, 1.52, 30.11], [-2.36, 3.67, 30.3], [-8.63, 10.24, 30.16], [1.03, 5.86, 30.29], [-0.02, 3.62, 27.74], [-0.3, 7.98, 53.58], [-5.94, 5.89, 51.86], [-4.71, 3.73, 51.87], [-2.62, 7.98, 51.71], [-1.35, 5.89, 51.72], [-0.23, 8.04, 49.63], [-3.69, 5.87, 49.65], [-4.78, 3.73, 47.5], [-6.02, 5.87, 47.5], [-1.34, 5.89, 47.5], [-2.59, 8.03, 47.5], [-0.25, 8.04, 45.35], [-3.68, 5.88, 45.35], [-6.01, 5.87, 43.19], [-4.76, 3.73, 43.19], [-2.58, 8.03, 43.19], [-1.33, 5.89, 43.19], [-0.25, 8.04, 41.04], [-3.68, 5.88, 41.04], [-4.78, 3.73, 38.88], [-6.02, 5.87, 38.88], [-1.34, 5.89, 38.88], [-2.59, 8.03, 38.88], [-0.25, 8.04, 36.73], [-3.68, 5.88, 36.73], [-6.01, 5.87, 34.57], [-4.76, 3.73, 34.57], [-2.58, 8.03, 34.57], [-1.33, 5.89, 34.57], [-0.22, 8.05, 32.42], [-3.76, 5.82, 32.35], [-5.01, 3.76, 29.82], [-6.12, 5.96, 30.36], [-1.38, 5.91, 30.31], [-2.62, 8.07, 30.69], [-2.65, 7.26, 27.8], [-3.92, 10.14, 53.58], [-9.57, 8.05, 51.86], [-8.34, 5.89, 51.87], [-6.24, 10.14, 51.71], [-4.98, 8.05, 51.72], [-3.86, 10.2, 49.63], [-7.31, 8.03, 49.65], [-8.4, 5.89, 47.5], [-9.64, 8.03, 47.5], [-4.97, 8.05, 47.5], [-6.21, 10.19, 47.5], [-3.87, 10.2, 45.35], [-7.3, 8.04, 45.35], [-9.63, 8.03, 43.19], [-8.39, 5.89, 43.19], [-6.2, 10.19, 43.19], [-4.96, 8.05, 43.19], [-3.87, 10.2, 41.04], [-7.3, 8.04, 41.04], [-8.4, 5.89, 38.88], [-9.64, 8.03, 38.88], [-4.97, 8.05, 38.88], [-6.21, 10.19, 38.88], [-3.87, 10.2, 36.73], [-7.3, 8.04, 36.73], [-9.63, 8.03, 34.57], [-8.39, 5.89, 34.57], [-6.2, 10.19, 34.57], [-4.96, 8.05, 34.57], [-3.88, 10.25, 32.36], [-7.27, 8.05, 32.36], [-8.51, 5.92, 30.02], [-9.66, 8.09, 30.3], [-4.97, 8.08, 30.16], [-6.25, 10.24, 30.18], [-7.21, 8.11, 27.74]], "largest_force_eV_per_A": 0.036}, "notes_on_the_results": {"warnings": ["Alone, the slab of SrCuAs has states deep in its gap, as a face that isn't fully reconstructed does. Its bare levels, the dipole and the work may therefore be far from a real surface's, and so may the line-up where the crystals hardly bond.", "The joined cell has next to no gap in r²SCAN, so the offsets depend on how the states there are filled.", "The joined cell has rearranged, moving an atom of In in In₂Si₂O₇ by 3.1 Å and an atom of Sr in SrCuAs by 1.8 Å, and another search could end elsewhere.", "The crystals have begun to react or mix, and the values include that. These atoms have lost at least half of their shortest bonds to their own crystal, and are bonded to the other: 1 In of In₂Si₂O₇ (from O to Cu)."]}, "run_times": ["structure search with the learned potential PET-MAD and D3 (273 atoms): 1,193 s on 16 vCPUs (AMD EPYC).", "r²SCAN+rVV10 potentials and edges of a bulk crystal in our DFT code, 2 runs (6 to 11 atoms): 7 to 8 s each on 16 vCPUs (AMD EPYC).", "HSE06 band edges of a bulk crystal in our DFT code, 2 runs (6 to 11 atoms): 8 to 10 s each on 16 vCPUs (AMD EPYC).", "r²SCAN+rVV10 relaxation of a slab in our DFT code, 2 runs (108 to 273 atoms): 1,231 to 8,865 s each on 16 vCPUs (Intel Xeon).", "r²SCAN+rVV10 single point of a slab in our DFT code (273 atoms): 1,842 s on 60 vCPUs (Intel Xeon).", "r²SCAN+rVV10 relaxation of a slab in our DFT code (165 atoms): 214 s on 16 vCPUs (AMD EPYC).", "r²SCAN+rVV10 single point of a slab in our DFT code (165 atoms): 379 s on 16 vCPUs (Intel Xeon).", "r²SCAN+rVV10 single point of a slab in our DFT code (108 atoms): 1,213 s on 16 vCPUs (Intel Xeon)."]}